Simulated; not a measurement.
{"material": "amorphous As₃₅Ge₁₅Si₇Te₄₃", "family": "chalcogenide glasses", "design": {"Ge": 15, "As": 35, "Sb": 0, "Si": 7, "Ga": 0, "chalcogens": {"Te": 100}}, "nominal_atomic_percent": {"As": 35, "Ge": 15, "Si": 7, "Te": 43.0}, "method": "One small cell of this glass, which a learned potential quenched from the melt. r²SCAN-D3 in the DFT code relaxed the atoms without spin, in a cell whose volume the potential had set, and HSE06 was run on the result. A gap lies between a cell's highest filled and lowest empty levels at Γ. The gap without tail states leaves about four orbitals per hundred atoms out of each band. The formation energy is from the elements' crystals, with no correction. The quench is many orders of magnitude faster than any real melt's, and the glass has no hydrogen or pores, so a deposited film may be denser or lighter. This composition may crystallise or unmix when it is really melted. In tests r²SCAN-D3 lowered the potential's resting cells by 20 to 75 meV/atom, so the potential's structures are approximate.", "check_against_measurements": "None of these values has been checked against measurements.", "atoms_in_the_cell": {"As": 28, "Ge": 12, "Si": 5, "Te": 34}, "shows_crystalline_order": false, "formation_energy_ev_per_atom": 0.075, "r2scan_gap_ev": 0.571, "r2scan_gap_without_tail_states_ev": 1.162, "hse06_gap_ev": 0.867, "hse06_gap_without_tail_states_ev": 1.493, "relaxation": {"converged": true, "steps": 22, "energy_change_ev": -2.351, "largest_force_left_ev_per_angstrom": 0.035}, "structure_from_the_learned_potential": {"cubic_cell_side_angstrom": 13.556, "positions_angstrom": {"As": [[6.279, 3.685, 10.304], [7.115, 8.152, 9.442], [6.0, 2.138, 0.419], [3.605, 8.754, 3.515], [10.13, 4.817, 5.405], [11.949, 3.216, 5.979], [5.302, 6.708, 8.537], [6.555, 4.627, 7.98], [4.915, 7.619, 6.244], [5.546, 0.779, 4.153], [1.346, 5.968, 2.728], [0.957, 11.733, 10.993], [5.02, 10.826, 3.55], [3.289, 12.546, 11.533], [9.752, 9.839, 10.955], [3.446, 1.444, 11.989], [9.901, 1.141, 3.241], [8.609, 12.846, 13.336], [10.071, 2.725, 10.143], [7.801, 1.734, 10.307], [2.954, 9.155, 1.172], [4.798, 11.086, 12.967], [6.423, 0.18, 1.916], [4.534, 3.692, 6.809], [4.715, 5.657, 2.301], [3.647, 5.636, 5.449], [12.674, 4.953, 2.464], [4.002, 11.869, 9.25]], "Ge": [[4.837, 7.561, 0.715], [9.024, 8.016, 7.847], [7.446, 13.068, 5.377], [8.376, 7.073, 0.003], [6.487, 4.002, 1.953], [0.804, 12.93, 3.925], [9.935, 12.529, 8.073], [10.436, 12.049, 11.881], [3.379, 2.013, 2.699], [8.124, 1.654, 12.749], [13.088, 2.944, 3.825], [7.363, 6.375, 11.277]], "Si": [[11.693, 9.113, 12.136], [4.575, 12.21, 1.551], [10.667, 1.306, 5.522], [4.335, 2.259, 9.889], [1.924, 9.81, 4.811]], "Te": [[12.395, 11.211, 13.434], [1.351, 8.756, 7.031], [2.276, 13.359, 1.475], [8.565, 1.402, 6.947], [0.925, 7.577, 0.727], [12.023, 12.928, 6.341], [6.991, 6.707, 4.94], [10.984, 7.412, 0.254], [0.823, 1.602, 11.642], [2.662, 3.828, 8.865], [0.705, 4.254, 11.071], [12.354, 0.926, 2.279], [2.059, 9.331, 11.083], [9.191, 12.201, 3.611], [10.208, 5.711, 7.904], [1.868, 2.412, 4.841], [6.637, 3.145, 4.436], [13.338, 7.887, 10.6], [6.98, 8.967, 1.197], [1.524, 12.188, 8.425], [10.9, 9.806, 8.589], [8.762, 5.124, 1.775], [11.315, 0.257, 10.119], [6.911, 11.09, 7.016], [5.035, 0.491, 8.202], [1.248, 6.029, 6.501], [11.646, 6.601, 4.223], [2.77, 4.283, 1.131], [8.407, 9.122, 5.485], [3.305, 11.903, 5.329], [4.766, 6.674, 11.87], [10.205, 3.212, 12.731], [6.802, 12.095, 11.593], [13.475, 10.385, 3.483]]}}, "structure_relaxed_by_dft": {"cubic_cell_side_angstrom": 13.556, "positions_angstrom": {"As": [[6.14, 3.494, 10.418], [7.145, 8.299, 9.565], [5.997, 1.867, 0.487], [3.608, 8.688, 3.678], [10.153, 5.091, 5.18], [11.947, 3.512, 5.89], [5.469, 6.748, 8.563], [6.503, 4.534, 8.151], [5.124, 7.451, 6.216], [5.509, 0.947, 4.128], [1.435, 5.478, 2.472], [0.985, 11.75, 10.77], [5.117, 10.68, 3.764], [3.371, 12.417, 11.353], [9.836, 9.9, 10.977], [3.187, 1.284, 11.87], [9.824, 1.112, 3.378], [8.706, 12.824, 13.424], [9.938, 2.437, 10.08], [7.624, 1.482, 10.313], [2.981, 9.011, 1.334], [5.28, 10.561, 13.392], [6.625, 0.069, 2.098], [4.358, 3.775, 7.203], [4.491, 5.289, 2.242], [3.921, 5.441, 5.456], [12.55, 4.927, 2.19], [3.927, 11.961, 8.922]], "Ge": [[4.737, 7.299, 0.78], [8.915, 8.2, 7.851], [7.322, 13.294, 5.688], [8.42, 7.281, 13.393], [6.499, 3.91, 1.84], [0.487, 13.025, 4.161], [9.909, 12.367, 7.485], [10.487, 12.136, 11.847], [3.442, 1.949, 2.414], [8.129, 1.596, 12.731], [13.012, 3.04, 3.728], [7.483, 6.348, 11.177]], "Si": [[11.743, 9.191, 12.236], [4.84, 12.028, 1.743], [10.735, 1.554, 5.557], [4.053, 2.328, 9.89], [1.905, 9.895, 4.867]], "Te": [[12.623, 11.35, 13.266], [1.56, 8.728, 7.091], [2.565, 13.107, 1.47], [8.719, 1.635, 7.048], [0.952, 7.481, 0.863], [12.527, 0.048, 6.441], [7.086, 6.721, 4.627], [10.836, 7.977, 0.672], [0.619, 1.368, 11.326], [2.549, 4.198, 9.088], [0.22, 4.063, 11.739], [12.262, 0.792, 2.403], [1.982, 9.355, 11.295], [9.263, 12.183, 4.202], [10.23, 5.937, 7.659], [1.882, 2.543, 4.508], [6.894, 3.181, 4.319], [13.327, 7.858, 10.742], [6.817, 8.907, 1.404], [1.436, 11.83, 8.08], [10.906, 9.901, 8.585], [8.715, 5.242, 1.539], [11.171, 0.033, 9.777], [7.219, 11.581, 7.756], [4.417, 0.797, 7.881], [1.453, 6.203, 5.798], [11.861, 6.709, 4.018], [2.685, 3.978, 0.576], [7.853, 9.309, 5.742], [3.346, 11.969, 5.306], [4.885, 6.876, 11.794], [10.319, 3.047, 12.606], [6.846, 11.954, 11.833], [13.342, 10.427, 3.662]]}}, "run_times": ["a learned potential's quench at 0.5 K/ps in LAMMPS, 4 melts to a run, 4 runs (400 atoms): 4,292 to 7,811 s each on 4 vCPUs (AMD EPYC, Intel Xeon).", "a learned potential's quench of 6 small cells in LAMMPS (80 atoms): 217 s on 4 vCPUs (AMD EPYC).", "r²SCAN-D3 relaxation, 6 runs (79 to 81 atoms): 116 to 327 s each on 16 vCPUs (AMD EPYC, Intel Xeon).", "r²SCAN-D3 single point, 6 runs (79 to 81 atoms): 9 to 27 s each on 16 vCPUs (AMD EPYC, Intel Xeon).", "HSE06 single point, 6 runs (79 to 81 atoms): 25 to 77 s each on 16 vCPUs (AMD EPYC, Intel Xeon)."]}